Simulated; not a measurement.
{"reaction": "CoCp(CO)2 + HCl → CoCl(CO)2 + CpH", "what": "Protolysis in the gas: the Cl of HCl takes the place of Cp on Co, and that leaves with its H.", "abbreviations": {"CpH": "cyclopentadiene, C5H6", "Cp": "cyclopentadienyl, C5H5"}, "about": "One reaction of two uncharged molecules in the gas. The first is a precursor for atomic layer or chemical vapour deposition, a fragment of one or the product of its earlier exchanges, and the other a co-reactant, etchant, by-product or radical that it may meet. Such reactions run where doses overlap, and are only analogues of those on a surface. The reaction was listed by rule, so the same pair may react faster in another way, and its molecules may never have been made. Each is taken as a monomer, though some, such as BH3 and many of Al's, dimerise. Formulas show which atoms are joined, and no multiple bonds.", "method": {"program": "PySCF 2.15.1, in Gaussian basis sets with density fitting. Elements beyond Kr have scalar-relativistic core potentials, and lighter ones no relativity.", "search": "The learned potential OrbMol-v2 searched each molecule's shapes, conformers and spins. It sought the path from random guesses with the bonds half made, and by drawing the free molecules together, and followed each saddle down on both sides. Isomers of one complex are taken to interconvert freely.", "structures": "The lowest few forms of each molecule and the lowest path's saddles were relaxed in ωB97X-D3(BJ), in def2-TZVP with def2-SVP on C and H. So were that path's intermediates, and the reactants' complex and the deepest one where the potential binds them by over 34 kJ/mol, in one whole spin. That functional also gave the harmonic vibrations (by finite differences), the dipoles, the Mayer bond orders and the Hirshfeld charges, whose free atoms are spherical, spin-restricted Hartree–Fock ones.", "energies": "Single points on those structures in def2-TZVPD, with no counterpoise correction. ωB97M-V is the main method, and each molecule has the spin that is lowest in it. Open shells are unrestricted, and so is a singlet saddle, pair's complex or molecule with a partly filled d shell, where ωB97X-D3(BJ) finds that lower. Those states were tested for stability only in that functional, from which the others start. The d⁰ molecules of Cr, Ru and Os were tested too, unless a doubt says otherwise, but are taken as open shells only where all four functionals prefer that by 8 kJ/mol or more, since exact exchange favours it. Other singlet molecules are restricted and untested. r²SCAN has no exact exchange, and usually puts barriers too low. Spin–orbit coupling is left out, but for the levels of free O, OH and halogen atoms, which are from separate first-order PBE0 runs in our DFT code.", "CCSD(T)": "On restricted Hartree–Fock orbitals with a frozen core, in def2-TZVPP, plus MP2's change on going to def2-QZVPP. It isn't extrapolated to a complete basis. Transition metals' outer s and p shells, and the d shells of Ga to Br and In to I, are correlated in these valence bases with no counterpoise correction, which overbinds their saddles and complexes (by up to 26 kJ/mol, or 39%, in a few tests in MP2).", "thermal_terms": "Ideal gases at 1 bar, of rigid rotors with unscaled harmonic vibrations, each in one conformer. The entropy of modes under about 100 cm⁻¹ is damped by Grimme's formula. All the methods share these terms.", "rates": "Transition-state theory from the free reactants over each saddle, with Eckart's tunnelling. That is in series with their meeting, as hard spheres 5 Å across, and with the products' parting, by detailed balance with such a meeting (or for a single product, with its falling apart at kT/h). They're forward rates, in the limit of high pressure, with any complex in a steady state. An error of 10 kJ/mol changes one eightfold at 300 °C. The shared entropies' error can be tenfold too, and isn't in the spread."}, "known_errors": ["Against measurements on small molecules, ωB97M-V missed three of our five marks. Its reaction enthalpies are off by 7 kJ/mol on average (8%) in 27 cases with no transition metal, which passed, and by 20 (24%) in 14 with one, which missed. Its 16 rates of abstraction are off threefold on average, which passed. Its 12 other rates are off twentyfold, and their changes between like cases by 106%, which missed. The worst are its only two of transition metals: Ti(NMe2)4 with NH3 is ten million times too slow, for no known reason, and Fe(CO)4 with H2, which changes spin, 20,000 times too fast. Its 20 activation energies are off by 7 kJ/mol (42%), which missed. In that order CCSD(T), which lacks that Ti case, is off by 6%, 16%, elevenfold, eightfold and 21%. Four more cases have no calculated rate. Nearly all the rates are of silanes and germanes, and none is of Mo, W, Ru, Rh or Ir, nor of an exchange between centres, a silylation, an addition to an oxo or a transfer of O.", "In 47 random cases with a rate, most of them small, a separate search from other random starts gave one over ten times higher in 1 (2%), by 300,000 times, and over ten times lower in 2.", "DFT refines only the potential's lowest saddle for a stage, unless that fails. "], "molecules": {"CoCp(CO)2": {"spin": "singlet", "reacting_bonds": ["Co–C 2.06 Å, order 0.51; summed over that group's 5 donor atoms, 2.08"], "charges_e": ["Co -0.00"], "dipole_D": 2.05, "symmetry_number": 1}, "HCl": {"spin": "singlet", "reacting_bonds": ["H–Cl 1.28 Å, order 0.99"], "dipole_D": 1.26, "symmetry_number": 1}, "CoCl(CO)2": {"spin": "triplet", "reacting_bonds": ["Co–Cl 2.14 Å, order 0.91"], "charges_e": ["Co +0.17"], "dipole_D": 4.57, "symmetry_number": 2}, "CpH": {"spin": "singlet", "reacting_bonds": ["H–C 1.11 Å, order 0.92"], "dipole_D": 0.49, "symmetry_number": 2}}, "reaction_enthalpy_at_298_K_kJ_mol": {"ωB97M-V": 25.4, "PW6B95-D3(BJ)": 38.5, "PBE0-D3(BJ)": 37.3, "r²SCAN-D4": 90.3, "CCSD(T)": 118.5, "range": "93.1 kJ/mol, 150% of their mean size", "signs": "agree"}, "of_which_zero_point_kJ_mol": 0.1, "reaction_entropy_at_298_K_J_mol_K": 61.5, "ωB97M-V_reaction_free_energy_at_1_bar_kJ_mol": {"100 °C": 2.6, "200 °C": -3.2, "300 °C": -8.9, "400 °C": -14.4}, "paths": [{"whole_spin": "singlet", "tries": 128, "path": "The lowest found. A lower one may exist.", "stages": [{"saddle_between": "the reactants' complex and the products' complex, by descents on the potential, whose saddle is like this one", "imaginary_mode_cm-1": "755i", "enthalpy_over_the_free_reactants_at_298_K_kJ_mol": {"ωB97M-V": 116.2, "PW6B95-D3(BJ)": 113.2, "PBE0-D3(BJ)": 110.0, "r²SCAN-D4": 105.6, "CCSD(T)": 128.8, "range": "23.2 kJ/mol, 20% of their mean size", "signs": "agree"}, "of_which_zero_point_kJ_mol": -1.2, "entropy_at_298_K_J_mol_K": -148.7, "parting": ["Co–C 2.08 Å, order 0.54; summed over that group's 5 donor atoms, 2.09", "H–Cl 1.83 Å, order 0.34"], "forming": ["Co–Cl 2.99 Å, order 0.25", "H–C 1.26 Å, order 0.58"], "charge_on_the_first_reactants_atoms_e": 0.42, "structure_Å": "Co 0.00 0.00 0.00; C -1.57 -0.12 1.36; H -1.44 -0.24 2.44; C -1.73 -1.24 0.41; H -2.39 -2.09 0.64; C -1.80 -0.55 -0.89; H -1.87 -1.06 -1.85; C -1.78 0.84 -0.71; H -1.82 1.59 -1.51; C -1.64 1.11 0.69; H -1.55 2.10 1.14; C 1.36 0.32 1.13; O 2.19 0.53 1.88; C 1.10 -0.17 -1.41; O 1.76 -0.29 -2.33; Cl 0.93 -2.81 0.44; H -0.65 -1.89 0.43"}], "lowest_complexes_found": [{"what": "the products' complex", "enthalpy_over_the_free_reactants_at_298_K_kJ_mol": {"ωB97M-V": 16.0, "PW6B95-D3(BJ)": 23.0, "PBE0-D3(BJ)": 18.8, "r²SCAN-D4": 10.3, "range": "12.7 kJ/mol, 75% of their mean size", "signs": "agree"}, "entropy_at_298_K_J_mol_K": -155.8, "parting": ["Co–C 2.02 Å, order 0.52; summed over that group's 5 donor atoms, 2.50", "H–Cl 2.62 Å, order 0.03"], "forming": ["Co–Cl 2.27 Å, order 0.82", "H–C 1.10 Å, order 0.94"], "charge_on_the_first_reactants_atoms_e": 0.29}]}, {"whole_spin": "triplet", "tries": 128, "path": "The lowest found. A lower one may exist.", "stages": [{"saddle_between": "the reactants' complex and the products' complex, by descents in DFT", "imaginary_mode_cm-1": "68i", "enthalpy_over_the_free_reactants_at_298_K_kJ_mol": {"ωB97M-V": 51.3, "PW6B95-D3(BJ)": 57.3, "PBE0-D3(BJ)": 48.4, "r²SCAN-D4": 87.9, "range": "39.5 kJ/mol, 65% of their mean size", "signs": "agree"}, "of_which_zero_point_kJ_mol": -9.3, "entropy_at_298_K_J_mol_K": -120.1, "parting": ["Co–C 2.23 Å, order 0.33; summed over that group's 5 donor atoms, 0.97", "H–Cl 1.36 Å, order 0.75"], "forming": ["Co–Cl 2.47 Å, order 0.36", "H–C 1.78 Å, order 0.17"], "charge_on_the_first_reactants_atoms_e": -0.04, "spin_on_them": 1.97, "structure_Å": "Co 0.00 0.00 0.00; C -2.52 -0.52 1.56; H -2.87 -0.88 2.53; C -2.38 -1.29 0.37; H -2.50 -2.37 0.30; C -2.08 -0.42 -0.70; H -2.04 -0.69 -1.76; C -2.03 0.92 -0.17; H -1.93 1.84 -0.75; C -2.29 0.85 1.22; H -2.33 1.69 1.90; C 1.13 1.53 0.07; O 1.77 2.46 0.10; C 1.02 -1.23 -1.03; O 1.59 -1.97 -1.68; Cl 0.49 -0.92 2.24; H -0.87 -0.82 2.14"}]}], "rates": {"whole_spin": "triplet", "°C": [100, 200, 300, 400], "log10_rate_constant_cm3_per_molecule_and_s": {"ωB97M-V": [-19.9, -18.3, -17.2, -16.4], "PW6B95-D3(BJ)": [-20.8, -19.0, -17.8, -16.9], "PBE0-D3(BJ)": [-19.5, -18.0, -17.0, -16.2], "r²SCAN-D4": [-25.1, -22.4, -20.6, -19.3], "range": [5.6, 4.4, 3.6, 3.1]}, "ωB97M-V_log10_chance_per_collision": [-10.6, -9.0, -7.9, -7.2], "ωB97M-V_limited_at_300_°C_by": "a saddle", "ωB97M-V_tunnelling_factor_at_the_highest_saddle": [1.0, 1.0, 1.0, 1.0]}, "doubts": ["Some of these results are doubtful; see the notes after them."], "notes_on_the_results": {"doubts": ["The rate is the triplet path's, which the reactants in their lowest spins can reach only by a change of spin. That crossing wasn't calculated, and can make it far slower.", "The singlet path, which the reactants enter with no crossing, gives a log10 rate constant of -24.5 at 300 °C in ωB97M-V, which is what would remain if they never crossed on the way in."]}, "run_times": ["search over shapes, conformers and spins, with the learned potential OrbMol-v2, 4 runs (2 to 15 atoms): 10 to 104 s each on 4 vCPUs (AMD EPYC, Intel Xeon).", "ωB97X-D3(BJ) relaxations and vibrations, and single points in four functionals, in PySCF (15 atoms): 2,814 s on 8 vCPUs (AMD EPYC).", "ωB97X-D3(BJ) relaxations and vibrations, and single points in four functionals, in PySCF, 2 runs (2 to 11 atoms): 8 to 154 s each on 4 vCPUs (AMD EPYC).", "ωB97X-D3(BJ) relaxations and vibrations, and single points in four functionals, in PySCF (6 atoms): 1,322 s on 16 vCPUs (Intel Xeon).", "search for a reaction's path, with the learned potential OrbMol-v2, 4 runs (17 atoms): 296 to 483 s each on 16 vCPUs (AMD EPYC, Intel Xeon).", "ωB97X-D3(BJ) saddle search and vibrations, and single points in four functionals, in PySCF, 2 runs (17 atoms): 2,187 to 14,681 s each on 8 vCPUs (AMD EPYC).", "ωB97X-D3(BJ) relaxation of a complex, its vibrations, and single points in four functionals, in PySCF (17 atoms): 1,662 s on 8 vCPUs (AMD EPYC).", "CCSD(T) in a triple-zeta basis, and MP2 in that and a quadruple-zeta one, in PySCF, 2 runs (15 to 17 atoms): 3,223 to 10,172 s each on 32 vCPUs (AMD EPYC).", "CCSD(T) in a triple-zeta basis, and MP2 in that and a quadruple-zeta one, in PySCF (2 atoms): 4 s on 4 vCPUs (AMD EPYC).", "CCSD(T) in a triple-zeta basis, and MP2 in that and a quadruple-zeta one, in PySCF (6 atoms): 2,230 s on 16 vCPUs (Intel Xeon).", "CCSD(T) in a triple-zeta basis, and MP2 in that and a quadruple-zeta one, in PySCF (11 atoms): 295 s on 8 vCPUs (AMD EPYC)."]}